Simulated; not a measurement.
{"formula": "TiIr6Zn5", "space_group": "Cmmm", "property": "plasma frequency and Fermi velocity", "method": {"name": "r²SCAN", "program": "The DFT code and BoltzTraP2 26.3.1", "known_error": "In our tests on 28 metals, its plasma frequencies missed the measured ones by 13% in the median and were mostly too high, most of all in the magnets Fe and FeSn, at 1.7 and 2.6 times the measured."}, "notes": ["BoltzTraP2 interpolated the bands from 4048 irreducible k-points. The sums over the Fermi surface are at 300 K, without spin–orbit coupling. The plasma frequency is Drude's, unscreened. All electrons are taken to have one mean free path λ, which isn't calculated. Correlations that make electrons heavier are left out."], "structure": {"cell": {"a": 4.26, "b": 12.753, "c": 6.048}, "sites": [["Ti", "2a", 0, 0, 0], ["Ir", "4l", 0, 0.5, 0.2518], ["Ir", "8n", 0, 0.1674, 0.2504], ["Zn", "2d", 0, 0, 0.5], ["Zn", "4i", 0, 0.3339, 0], ["Zn", "4j", 0, 0.3342, 0.5]], "relaxed_in": "r²SCAN", "starting_structure": "a guess, made by putting other elements into a known structure and scaling its cell"}, "values": {"plasma_frequency_eV": 5.75, "rms_fermi_velocity_1e5_m_per_s": 6.85, "resistivity_times_mean_free_path_1e-16_ohm_m2": 10.7, "lowest_plasma_frequency_eV": 5.47, "highest_plasma_frequency_eV": 6.26, "resistivity_times_mean_free_path_along_best_axis_1e-16_ohm_m2": 9.46, "resistivity_times_mean_free_path_along_worst_axis_1e-16_ohm_m2": 11.5}, "ground_state": {"method": "r²SCAN", "program": "dft", "energy_above_hull_meV_per_atom": 42, "magnetic_order": "none"}, "notes_on_the_results": {"notes": ["The plasma frequency is 6.26 eV along a, 5.48 along c and 5.47 along b, with a root mean square of 5.75. On their own k-mesh, these sums have 0.37 states per eV and atom at the Fermi level.", "The resistivity times λ is 9.46 × 10⁻¹⁶ Ω m² along a, 11.3 along c and 11.5 along b, with a harmonic mean of 10.7."]}, "run_times": {"this_property": ["r²SCAN single point with band energies, 13 runs (12 atoms, 270 k-points): from 9 s (bands at 88 k-points) to 80 s (bands at 320 k-points) on 16 vCPUs (Intel Xeon), summing to 7.2 min.", "BoltzTraP2, band interpolation and Boltzmann transport, 4 runs (12 atoms, 7 bands): from 6 s (220 irreducible k-points) to 14 s (1,463 irreducible k-points) on 4 vCPUs (AMD EPYC), summing to 34 s.", "BoltzTraP2, band interpolation and Boltzmann transport (12 atoms, 7 bands, 4,048 irreducible k-points): 49 s on 32 vCPUs (AMD EPYC).", "Together these used 2.4 vCPU-hours."]}}